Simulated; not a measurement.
{"reaction": "SiHCl3 + SiF4 → SiCl3F + SiHF3", "what": "Exchange of ligands in the gas: H on Si changes places with F on the Si of SiF4.", "about": "One reaction of two uncharged molecules in the gas. The first is a precursor for atomic layer or chemical vapour deposition, a fragment of one or the product of its earlier exchanges, and the other a co-reactant, etchant, by-product or radical that it may meet. Such reactions run where doses overlap, and are only analogues of those on a surface. The reaction was listed by rule, so the same pair may react faster in another way, and its molecules may never have been made. Each is taken as a monomer, though some, such as BH3 and many of Al's, dimerise. Formulas show which atoms are joined, and no multiple bonds.", "method": {"program": "PySCF 2.15.1, in Gaussian basis sets with density fitting. Elements beyond Kr have scalar-relativistic core potentials, and lighter ones no relativity.", "search": "The learned potential OrbMol-v2 searched each molecule's shapes, conformers and spins. It sought the path from random guesses with the bonds half made, and by drawing the free molecules together, and followed each saddle down on both sides. Isomers of one complex are taken to interconvert freely.", "structures": "The lowest few forms of each molecule and the lowest path's saddles were relaxed in ωB97X-D3(BJ), in def2-TZVP with def2-SVP on C and H. So were that path's intermediates, and the reactants' complex and the deepest one where the potential binds them by over 34 kJ/mol, in one whole spin. That functional also gave the harmonic vibrations (by finite differences), the dipoles, the Mayer bond orders and the Hirshfeld charges, whose free atoms are spherical, spin-restricted Hartree–Fock ones.", "energies": "Single points on those structures in def2-TZVPD, with no counterpoise correction. ωB97M-V is the main method, and each molecule has the spin that is lowest in it. Open shells are unrestricted, and so is a singlet saddle, pair's complex or molecule with a partly filled d shell, where ωB97X-D3(BJ) finds that lower. Those states were tested for stability only in that functional, from which the others start. The d⁰ molecules of Cr, Ru and Os were tested too, unless a doubt says otherwise, but are taken as open shells only where all four functionals prefer that by 8 kJ/mol or more, since exact exchange favours it. Other singlet molecules are restricted and untested. r²SCAN has no exact exchange, and usually puts barriers too low. Spin–orbit coupling is left out, but for the levels of free O, OH and halogen atoms, which are from separate first-order PBE0 runs in our DFT code.", "CCSD(T)": "On restricted Hartree–Fock orbitals with a frozen core, in def2-TZVPP, plus MP2's change on going to def2-QZVPP. It isn't extrapolated to a complete basis. Transition metals' outer s and p shells, and the d shells of Ga to Br and In to I, are correlated in these valence bases with no counterpoise correction, which overbinds their saddles and complexes (by up to 26 kJ/mol, or 39%, in a few tests in MP2).", "thermal_terms": "Ideal gases at 1 bar, of rigid rotors with unscaled harmonic vibrations, each in one conformer. The entropy of modes under about 100 cm⁻¹ is damped by Grimme's formula. All the methods share these terms.", "rates": "Transition-state theory from the free reactants over each saddle, with Eckart's tunnelling. That is in series with their meeting, as hard spheres 5 Å across, and with the products' parting, by detailed balance with such a meeting (or for a single product, with its falling apart at kT/h). They're forward rates, in the limit of high pressure, with any complex in a steady state. An error of 10 kJ/mol changes one eightfold at 300 °C. The shared entropies' error can be tenfold too, and isn't in the spread."}, "known_errors": ["Against measurements on small molecules, ωB97M-V missed three of our five marks. Its reaction enthalpies are off by 7 kJ/mol on average (8%) in 27 cases with no transition metal, which passed, and by 20 (24%) in 14 with one, which missed. Its 16 rates of abstraction are off threefold on average, which passed. Its 12 other rates are off twentyfold, and their changes between like cases by 106%, which missed. The worst are its only two of transition metals: Ti(NMe2)4 with NH3 is ten million times too slow, for no known reason, and Fe(CO)4 with H2, which changes spin, 20,000 times too fast. Its 20 activation energies are off by 7 kJ/mol (42%), which missed. In that order CCSD(T), which lacks that Ti case, is off by 6%, 16%, elevenfold, eightfold and 21%. Four more cases have no calculated rate. Nearly all the rates are of silanes and germanes, and none is of Mo, W, Ru, Rh or Ir, nor of an exchange between centres, a silylation, an addition to an oxo or a transfer of O.", "In 47 random cases with a rate, most of them small, a separate search from other random starts gave one over ten times higher in 1 (2%), by 300,000 times, and over ten times lower in 2.", "DFT refines only the potential's lowest saddle for a stage, unless that fails. "], "molecules": {"SiHCl3": {"spin": "singlet", "reacting_bonds": ["Si–H 1.47 Å, order 0.94"], "charges_e": ["Si +0.35"], "dipole_D": 0.83, "symmetry_number": 3}, "SiF4": {"spin": "singlet", "reacting_bonds": ["Si–F 1.57 Å, order 1.20"], "charges_e": ["Si +0.69"], "dipole_D": 0.0, "symmetry_number": 12}, "SiCl3F": {"spin": "singlet", "reacting_bonds": ["Si–F 1.58 Å, order 1.18"], "charges_e": ["Si +0.42"], "dipole_D": 0.54, "symmetry_number": 3}, "SiHF3": {"spin": "singlet", "reacting_bonds": ["Si–H 1.46 Å, order 0.97"], "charges_e": ["Si +0.61"], "dipole_D": 1.33, "symmetry_number": 3}}, "reaction_enthalpy_at_298_K_kJ_mol": {"ωB97M-V": 2.8, "PW6B95-D3(BJ)": 4.5, "PBE0-D3(BJ)": 5.7, "r²SCAN-D4": 4.9, "CCSD(T)": 6.8, "range": "4.0 kJ/mol, of values near zero", "signs": "agree"}, "of_which_zero_point_kJ_mol": -0.6, "reaction_entropy_at_298_K_J_mol_K": 11.5, "ωB97M-V_reaction_free_energy_at_1_bar_kJ_mol": {"100 °C": -1.5, "200 °C": -2.7, "300 °C": -3.8, "400 °C": -4.9}, "paths": [{"whole_spin": "singlet", "tries": 192, "path": "The lowest found. A lower one may exist.", "stages": [{"saddle_between": "the reactants' complex and the products' complex, by descents in DFT", "imaginary_mode_cm-1": "134i", "enthalpy_over_the_free_reactants_at_298_K_kJ_mol": {"ωB97M-V": 185.1, "PW6B95-D3(BJ)": 178.8, "PBE0-D3(BJ)": 180.2, "r²SCAN-D4": 177.3, "CCSD(T)": 202.3, "range": "25.0 kJ/mol, 14% of their mean size", "signs": "agree"}, "of_which_zero_point_kJ_mol": 2.4, "entropy_at_298_K_J_mol_K": -157.4, "parting": ["Si–H 1.66 Å, order 0.47", "Si–F 1.83 Å, order 0.60"], "forming": ["Si–F 1.83 Å, order 0.60", "Si–H 1.61 Å, order 0.50"], "other_bonds_between_the_two": ["Si–Si 2.75 Å, order 0.23"], "charge_on_the_first_reactants_atoms_e": 0.08, "structure_Å": "Cl 0.00 0.00 0.00; Si 0.52 -0.07 1.95; H -0.59 -0.62 3.05; Cl 1.19 -2.01 2.14; Cl 2.13 0.98 2.57; F -1.32 1.55 4.60; Si -1.67 0.47 3.51; F -2.23 -0.72 4.41; F -0.58 1.34 2.32; F -2.90 0.76 2.57"}]}], "rates": {"°C": [100, 200, 300, 400], "log10_rate_constant_cm3_per_molecule_and_s": {"ωB97M-V": [-40.6, -35.1, -31.4, -28.8], "PW6B95-D3(BJ)": [-39.8, -34.4, -30.8, -28.3], "PBE0-D3(BJ)": [-40.0, -34.5, -31.0, -28.4], "r²SCAN-D4": [-39.5, -34.2, -30.7, -28.2], "CCSD(T)": [-43.0, -37.0, -33.0, -30.1], "range": [3.5, 2.8, 2.3, 1.9]}, "ωB97M-V_log10_chance_per_collision": [-31.1, -25.6, -22.0, -19.4], "ωB97M-V_limited_at_300_°C_by": "a saddle", "ωB97M-V_tunnelling_factor_at_the_highest_saddle": [1.0, 1.0, 1.0, 1.0]}, "run_times": ["search over shapes, conformers and spins, with the learned potential OrbMol-v2, 4 runs (5 atoms): 12 to 20 s each on 4 vCPUs (AMD EPYC, Intel Xeon).", "ωB97X-D3(BJ) relaxations and vibrations, and single points in four functionals, in PySCF, 3 runs (5 atoms): 58 to 98 s each on 8 vCPUs (AMD EPYC, Intel Xeon).", "ωB97X-D3(BJ) relaxations and vibrations, and single points in four functionals, in PySCF (5 atoms): 61 s on 4 vCPUs (AMD EPYC).", "search for a reaction's path, with the learned potential OrbMol-v2, 2 runs (10 atoms): 194 to 450 s each on 16 vCPUs (AMD EPYC).", "ωB97X-D3(BJ) saddle search and vibrations, and single points in four functionals, in PySCF (10 atoms): 2,488 s on 16 vCPUs (AMD EPYC).", "CCSD(T) in a triple-zeta basis, and MP2 in that and a quadruple-zeta one, in PySCF (10 atoms): 1,668 s on 16 vCPUs (AMD EPYC).", "CCSD(T) in a triple-zeta basis, and MP2 in that and a quadruple-zeta one, in PySCF, 2 runs (5 atoms): 62 to 143 s each on 4 vCPUs (AMD EPYC).", "CCSD(T) in a triple-zeta basis, and MP2 in that and a quadruple-zeta one, in PySCF, 2 runs (5 atoms): 86 to 212 s each on 8 vCPUs (AMD EPYC)."]}